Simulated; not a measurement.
{"formula": "Au3AsS3", "space_group": "R3c", "property": "band gap", "method": {"name": "HSE06, without phonons or spin–orbit coupling, but for the values that name the coupling", "program": "dft", "known_error": "In our tests on 150 semiconductors to which it gave 1 to 4 eV, HSE06 missed the measured gap by 0.3 eV on average, and was up to about 1 eV too narrow in ionic ones."}, "notes": ["HSE06's band edges were sought on its k-mesh, at points where the ground state's bands lie at or near their edges, and where its own levels pointed to a narrower gap. So a place that symmetry doesn't fix is usually taken from those bands, and is only rough.", "The change that spin–orbit coupling makes to the gap is from HSE06 made self-consistent with it.", "In our tests on 16 gaps under 4 eV, HSE06 with the coupling was 0.2 eV narrower than measured on average, and it can be 1 eV narrower in an ionic crystal.", "Coordinates of k are in the reciprocal axes of the conventional cell."], "caution": "The crystal's structure or ground state is in some doubt; see the notes after the results.", "structure": {"cell": {"a": 10.879, "c": 9.099}, "sites": [["Au", "18b", 0.0421, 0.4485, 0], ["As", "6a", 0, 0, 0.1219], ["S", "18b", 0.2104, 0.0899, 0.4914]], "relaxed_in": "r²SCAN", "starting_structure": "a guess, made by putting other elements into another crystal's structure, and relaxing or resizing it with learned potentials"}, "values": {"band_gap_eV": 2.34, "gap_type": "indirect", "valence_top_at": "Γ", "conduction_bottom_at": "near k = (0, 0, 0.5)", "least_direct_gap_eV": 2.58, "least_direct_gap_at": "near k = (0, 0, 0.5)", "band_gap_with_spin_orbit_eV": 2.27, "least_direct_gap_with_spin_orbit_eV": 2.51}, "ground_state": {"method": "r²SCAN", "program": "dft", "energy_above_hull_meV_per_atom": 25, "band_gap_eV": 1.82, "band_gap_with_spin_orbit_eV": 1.75, "magnetic_order": "none"}, "notes_on_the_results": {"notes": ["The remaining notes are on the crystal's structure and ground state.", "Learned potentials relaxed some other structures of this formula and put them higher, and DFT didn't calculate them, so one may still be lower."]}, "run_times": {"this_property": ["HSE06 single point with band energies, 2 runs (14 atoms): 24 s (3×3×3 k-mesh, bands at 1 k-point) and 61 s (54 k-points, bands at 4 k-points) on 16 vCPUs (AMD EPYC).", "HSE06+SOC single point with band energies (14 atoms, 3×3×3 k-mesh, bands at 1 k-point): 90 s on 32 vCPUs (AMD EPYC).", "Together these used 71 vCPU-minutes."]}}